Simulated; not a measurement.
{"formula": "GdCrOSe2", "space_group": "C2/m", "property": "band gap", "method": {"name": "HSE06, without phonons or spin–orbit coupling", "program": "dft", "known_error": "In our tests on 44 magnetic insulators of 3d metals, HSE06 missed the measured gap, mostly an edge of absorption, by 0.7 eV on average, and was usually too wide."}, "notes": ["Whether the gap is direct is judged in the zone of the magnetic cell, which is twice as large as the crystal's primitive cell and folds its bands.", "HSE06 can hold up moments and open a false gap in a compound that is really a metal, as many with one d electron or a mixed valence are.", "HSE06 with spin–orbit coupling isn't set up here for magnets.", "The remaining notes are on the crystal's structure and ground state.", "r²SCAN can give a metal moments that are too large, or that the real one lacks, and can choose the wrong order."], "caution": "The crystal's structure or ground state is in some doubt; see the notes after the results.", "values": {"band_gap_eV": 0.31, "gap_type": "indirect", "least_direct_gap_eV": 1.09, "band_gap_with_spin_orbit_eV": null}, "structure": {"cell": {"a": 11.612, "b": 3.782, "c": 8.149, "beta": 91.19}, "sites": [["Gd", "4i", 0.2278, 0, 0.3087], ["Cr", "2a", 0, 0, 0], ["Cr", "2d", 0, 0.5, 0.5], ["O", "4i", 0.3334, 0, 0.5581], ["Se", "4i", 0.05, 0, 0.7004], ["Se", "4i", 0.3573, 0, 0.9681]], "relaxed_in": "r²SCAN", "starting_structure": "a guess, made by putting other elements into another crystal's structure, and relaxing or resizing it with learned potentials"}, "ground_state": {"method": "r²SCAN", "program": "dft", "energy_above_hull_meV_per_atom": 9, "band_gap_eV": 0.0, "magnetic_order": "antiferromagnetic"}, "notes_on_the_results": {"notes": ["The remaining notes are on the crystal's structure and ground state.", "The ground state's bands, in r²SCAN, touch or overlap only slightly, and that functional can close a real gap."]}, "run_times": {"this_property": ["HSE06 single point with band energies, 2 runs (20 atoms, 48 k-points, bands at 5 k-points, spin-polarised): 93 s to 1.8 min each on 32 vCPUs (Intel Xeon).", "PBEsol+U single point, 6 runs (20 atoms, 8 k-points, spin-polarised): 9 to 29 s each on 4 vCPUs (Intel Xeon), summing to 2.2 min.", "PBEsol+U search for the lowest filling of the orbitals (20 atoms, 8 k-points, spin-polarised, light settings): 76 s on 4 vCPUs (Intel Xeon).", "Together these used 2.0 vCPU-hours."]}}